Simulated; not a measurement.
{"formula": "Ca2Pd3Ge2", "space_group": "Pmma", "property": "plasma frequency and Fermi velocity", "method": {"name": "r²SCAN", "program": "The DFT code and BoltzTraP2 26.3.1", "known_error": "In our tests on 28 metals, its plasma frequencies missed the measured ones by 13% in the median and were mostly too high, most of all in the magnets Fe and FeSn, at 1.7 and 2.6 times the measured."}, "notes": ["BoltzTraP2 interpolated the bands from 864 irreducible k-points. The sums over the Fermi surface are at 300 K, without spin–orbit coupling. The plasma frequency is Drude's, unscreened. All electrons are taken to have one mean free path λ, which isn't calculated. Correlations that make electrons heavier are left out."], "structure": {"cell": {"a": 9.622, "b": 4.204, "c": 7.073}, "sites": [["Ca", "2a", 0, 0, 0], ["Ca", "2f", 0.25, 0.5, 0.3542], ["Pd", "2e", 0.25, 0, 0.7125], ["Pd", "4j", 0.0617, 0.5, 0.6774], ["Ge", "2c", 0, 0, 0.5], ["Ge", "2f", 0.25, 0.5, 0.9259]], "relaxed_in": "r²SCAN", "starting_structure": "a guess, made by putting other elements into another crystal's structure, and relaxing or resizing it with learned potentials"}, "values": {"plasma_frequency_eV": 3.13, "rms_fermi_velocity_1e5_m_per_s": 4.27, "resistivity_times_mean_free_path_1e-16_ohm_m2": 23.1, "lowest_plasma_frequency_eV": 1.58, "highest_plasma_frequency_eV": 4.35, "resistivity_times_mean_free_path_along_best_axis_1e-16_ohm_m2": 13.5, "resistivity_times_mean_free_path_along_worst_axis_1e-16_ohm_m2": 65.9}, "ground_state": {"method": "r²SCAN", "program": "dft", "energy_above_hull_meV_per_atom": 73, "magnetic_order": "none"}, "notes_on_the_results": {"notes": ["The plasma frequency is 4.35 eV along b, 2.83 along a and 1.58 along c, with a root mean square of 3.13. On their own k-mesh, these sums have 0.42 states per eV and atom at the Fermi level.", "The resistivity times λ is 13.5 × 10⁻¹⁶ Ω m² along b, 24.7 along a and 65.9 along c, with a harmonic mean of 23.1."]}, "run_times": {"this_property": ["r²SCAN single point with band energies, 7 runs (14 atoms, 168 k-points): from 7 s (bands at 60 k-points) to 40 s (bands at 320 k-points) on 16 vCPUs, summing to 3.5 min.", "BoltzTraP2, band interpolation and Boltzmann transport, 4 runs (14 atoms, 8 bands): from 3 s (138 irreducible k-points) to 5 s (864 irreducible k-points) on 4 vCPUs (Intel Xeon), summing to 18 s.", "Together these used 56 vCPU-minutes."]}}